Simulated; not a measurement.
{"material": "amorphous Si₉₅Mg₅ oxynitride with 15% N", "family": "silicate, aluminate and oxynitride glasses", "design": {"Al": 0, "Mg": 5, "Sr": 0, "La": 0, "Y": 0, "Sc": 0, "Ta": 0, "Ti": 0, "nitrogen": 15}, "nominal_atomic_percent": {"Si": 33.76, "Mg": 1.78, "O": 54.79, "N": 9.67}, "method": "One small cell of this glass, which a learned potential quenched from the melt. r²SCAN in the DFT code relaxed the atoms without spin, in a cell whose volume the potential had set, and HSE06 was run on the result. A gap lies between a cell's highest filled and lowest empty levels at Γ, so tail and defect states count. The formation energy is from the elements' crystals and O₂ and N₂ molecules, with no correction. The quench is many orders of magnitude faster than any real melt's, and the glass has no hydrogen or pores, so a deposited film may be denser or lighter. This composition may crystallise, unmix or lose nitrogen when it is really melted.", "check_against_measurements": "None of these values has been checked against measurements.", "atoms_in_the_cell": {"Mg": 1, "N": 8, "O": 45, "Si": 28}, "shows_crystalline_order": false, "formation_energy_ev_per_atom": -2.55, "r2scan_gap_ev": 4.44, "hse06_gap_ev": 5.452, "relaxation": {"converged": true, "steps": 5, "energy_change_ev": -0.07, "largest_force_left_ev_per_angstrom": 0.044}, "structure_from_the_learned_potential": {"cubic_cell_side_angstrom": 10.442, "positions_angstrom": {"Mg": [[6.157, 3.358, 6.066]], "N": [[2.717, 4.399, 5.509], [0.924, 0.176, 7.719], [5.271, 3.456, 4.103], [2.68, 2.283, 3.663], [7.173, 3.893, 1.872], [1.278, 2.049, 9.918], [9.426, 3.925, 0.035], [9.313, 1.083, 5.777]], "O": [[2.043, 2.933, 7.592], [3.033, 1.24, 1.295], [6.875, 9.11, 2.451], [5.407, 8.152, 4.357], [7.367, 1.39, 3.262], [4.747, 8.676, 1.059], [1.144, 8.73, 10.123], [9.825, 2.301, 8.065], [4.535, 7.562, 6.631], [7.972, 8.463, 4.75], [8.24, 6.53, 6.384], [2.451, 8.184, 8.002], [7.085, 6.501, 3.069], [5.964, 0.612, 0.843], [8.174, 3.827, 6.886], [2.535, 7.656, 4.028], [8.217, 6.168, 0.702], [8.022, 3.163, 4.508], [4.767, 7.299, 9.143], [0.757, 5.862, 4.241], [2.193, 10.105, 3.04], [0.861, 3.147, 1.889], [1.161, 7.076, 2.013], [0.085, 5.047, 6.633], [3.084, 5.576, 7.88], [3.011, 5.111, 3.058], [0.413, 3.377, 4.648], [4.707, 0.199, 2.998], [8.853, 5.728, 8.634], [0.746, 9.65, 5.007], [5.565, 6.116, 0.958], [4.69, 3.546, 7.202], [2.941, 0.021, 9.362], [9.133, 1.763, 0.883], [2.985, 6.829, 0.362], [4.295, 2.147, 9.773], [5.922, 0.277, 8.792], [10.158, 1.422, 3.365], [7.158, 1.535, 7.041], [7.374, 9.066, 7.334], [3.285, 9.564, 5.388], [9.726, 8.767, 6.759], [0.383, 6.242, 10.191], [5.473, 10.152, 6.177], [6.951, 2.551, 9.906]], "Si": [[0.06, 2.685, 0.549], [8.985, 5.276, 7.111], [9.364, 5.563, 10.145], [1.024, 4.708, 5.337], [1.798, 9.465, 8.775], [5.577, 9.862, 1.838], [3.206, 4.077, 7.13], [6.863, 8.014, 3.651], [1.42, 7.278, 0.424], [8.678, 2.207, 6.944], [8.3, 8.159, 6.315], [6.986, 5.659, 1.661], [3.237, 0.879, 2.825], [6.518, 0.008, 7.342], [0.963, 1.876, 8.233], [10.408, 10.189, 6.312], [6.751, 3.018, 3.349], [8.053, 3.012, 0.587], [2.88, 1.422, 10.183], [2.128, 9.189, 4.351], [8.757, 1.644, 4.182], [0.955, 2.512, 3.385], [3.562, 3.815, 4.06], [3.682, 7.097, 7.931], [1.94, 6.367, 3.258], [5.758, 1.435, 9.915], [4.685, 8.828, 5.639], [4.563, 7.235, 0.312]]}}, "structure_relaxed_by_dft": {"cubic_cell_side_angstrom": 10.442, "positions_angstrom": {"Mg": [[6.16, 3.341, 6.068]], "N": [[2.707, 4.394, 5.517], [0.919, 0.173, 7.728], [5.27, 3.46, 4.106], [2.668, 2.28, 3.659], [7.183, 3.893, 1.877], [1.275, 2.027, 9.927], [9.422, 3.919, 0.037], [9.304, 1.081, 5.775]], "O": [[2.065, 2.931, 7.613], [3.057, 1.221, 1.294], [6.857, 9.093, 2.44], [5.404, 8.161, 4.359], [7.38, 1.408, 3.235], [4.719, 8.678, 1.054], [1.152, 8.722, 10.136], [9.853, 2.334, 8.043], [4.54, 7.598, 6.637], [7.955, 8.449, 4.75], [8.249, 6.521, 6.373], [2.454, 8.184, 8.01], [7.074, 6.499, 3.066], [5.953, 0.6, 0.838], [8.166, 3.827, 6.906], [2.53, 7.66, 4.048], [8.206, 6.16, 0.692], [8.0, 3.173, 4.523], [4.784, 7.325, 9.141], [0.739, 5.892, 4.264], [2.189, 10.093, 3.02], [0.839, 3.148, 1.887], [1.162, 7.064, 2.013], [0.079, 5.028, 6.63], [3.131, 5.582, 7.873], [2.992, 5.113, 3.072], [0.397, 3.405, 4.604], [4.704, 0.192, 3.003], [8.859, 5.741, 8.636], [0.756, 9.672, 5.01], [5.565, 6.127, 0.957], [4.698, 3.534, 7.202], [2.941, 0.014, 9.363], [9.131, 1.754, 0.897], [2.985, 6.819, 0.342], [4.297, 2.138, 9.771], [5.91, 0.262, 8.788], [10.143, 1.424, 3.353], [7.179, 1.536, 7.081], [7.382, 9.055, 7.326], [3.29, 9.609, 5.381], [9.734, 8.759, 6.729], [0.386, 6.239, 10.189], [5.497, 10.178, 6.157], [6.956, 2.53, 9.923]], "Si": [[0.054, 2.67, 0.547], [8.991, 5.276, 7.121], [9.369, 5.559, 10.155], [1.016, 4.712, 5.328], [1.802, 9.453, 8.788], [5.559, 9.851, 1.836], [3.225, 4.08, 7.129], [6.849, 8.01, 3.643], [1.426, 7.269, 0.427], [8.683, 2.214, 6.948], [8.306, 8.152, 6.308], [6.981, 5.662, 1.655], [3.234, 0.873, 2.83], [6.53, 10.441, 7.344], [0.976, 1.883, 8.236], [10.41, 10.19, 6.312], [6.74, 3.019, 3.347], [8.061, 2.998, 0.599], [2.887, 1.412, 10.191], [2.132, 9.195, 4.351], [8.755, 1.661, 4.175], [0.944, 2.504, 3.375], [3.553, 3.814, 4.061], [3.699, 7.11, 7.935], [1.926, 6.372, 3.273], [5.756, 1.424, 9.911], [4.689, 8.858, 5.632], [4.559, 7.236, 0.304]]}}, "run_times": ["a learned potential's quench at 7 K/ps in LAMMPS, 4 melts to a run, 4 runs (397 to 402 atoms): 2,982 to 3,090 s each on 4 vCPUs (AMD EPYC).", "a learned potential's quench of 6 small cells in LAMMPS (82 atoms): 160 s on 4 vCPUs (AMD EPYC).", "r²SCAN relaxation, 6 runs (81 to 82 atoms): 17 to 96 s each on 16 vCPUs (AMD EPYC, Intel Xeon).", "r²SCAN single point, 6 runs (81 to 82 atoms): 6 to 12 s each on 16 vCPUs (AMD EPYC, Intel Xeon).", "HSE06 single point, 6 runs (81 to 82 atoms): 15 to 27 s each on 16 vCPUs (AMD EPYC, Intel Xeon)."]}